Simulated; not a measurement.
{"material": "P4₃2₁2 ZnP₂(001) on Ia-3 Sc₂O₃(100)", "family": "junctions of semiconductors and insulators", "design": {"substrate": "Sc2O3", "film": "ZnP2", "fit": 1}, "method": "One abrupt interface between two stoichiometric slabs in vacuum, at 0 K, with the film strained to the substrate. Indices are on the axes of each space group's standard setting. Each crystal was relaxed beforehand in r²SCAN+rVV10 in VASP. The learned potential PET-MAD ranked its faces and endings, and with D3 chose the arrangement, and but for magnetic metals and some other magnets set the film's thinning and inner displacements and each slab's far face, which DFT holds as they are. r²SCAN+rVV10 in our DFT code (PAW, 480 eV, dipole correction) relaxed up to 6 Å on each side of the interface, and the same atoms of each slab alone, for up to three pairs of endings. The values are those of the pair with the highest work of separation less the cost of its two cuts, which is the potential's less what the bare slabs gain in DFT. Band edges are those of the unstrained bulk crystals in HSE06, plus any spin–orbit shift from r²SCAN in VASP, lined up by the atoms' potentials in each slab's middle, and followed to the interface along any field there.", "check_against_measurements": {"summary": "The valence offsets were compared with published measurements on 103 pairs, whatever face was measured, and the conduction offsets on 40, many of them derived from measured gaps. They were 0.91 and 0.93 eV off (root mean square). Half of the valence offsets were within 0.38 eV, but 19 missed by over 1 eV, and the worst by 3.9 eV. Sorted afterwards, those with a face that is said to be made neutral by a partly filled plane, or with a warning of a field, did no better than predicting no change, and those with a gap of over 6 eV were about 1.2 eV off. The work and the dipole are unchecked. About a fifth of the library was added after this comparison: most of its magnets, ordered alloys and semimetals, every crystal of over 24 atoms, and those with Pr, Nd or a noble gas.", "properties": {"valence offset": {"bar": "missed, with a mean error in a change of 0.92 eV, against a bar of 0.35 and 1.76 for predicting no change", "least_change_taken_as_resolved": "0.95 eV"}, "conduction offset": {"bar": "missed, with a mean error in a change of 0.70 eV, against a bar of 0.35 and 1.42 for predicting no change", "least_change_taken_as_resolved": "0.95 eV"}}}, "warnings": ["Only those faces of Sc₂O₃ that have small cells were tried, so it may have one of lower energy.", "Nothing tests how far the two crystals would react in time, or whether this interface could be grown. Other faces, endings or oxygen contents can give very different values."], "caution": "Some of these results are doubtful; see the notes after them.", "substrate": {"formula": "Sc2O3", "space_group": "Ia-3", "lattice_lengths_A": [9.841, 9.841, 9.841], "face": "(100)", "cells_in_the_ending": 1, "outer_planes_before_relaxing": "O, Sc₂ at 1.2 Å, Sc₂ at 1.5 Å, O₇ at 2.3 Å (the cut goes through a plane of O₈, and leaves it partly filled, with O)", "on_the_relaxed_bare_face": "each element's outermost atom lies at a depth of 0.0 Å for O and 1.2 Å for Sc", "hse06_gap_eV": 5.69, "r2scan_rvv10_gap_without_spin_orbit_coupling_eV": 4.42, "spin_orbit_coupling_included": false, "bare_ionisation_energy_eV": 6.22, "bare_electron_affinity_eV": 0.53}, "film": {"formula": "ZnP2", "space_group": "P4_32_12", "lattice_lengths_A": [5.037, 5.037, 18.366], "face": "(001)", "cells_in_the_ending": 1, "outer_planes_before_relaxing": "ZnP, P₂ at 1.4 Å, ZnP at 2.7 Å", "on_the_relaxed_bare_face": "each element's outermost atom lies at a depth of 0.0 Å for P and 0.4 Å for Zn", "note": "The lattice lengths are the unstrained crystal's, and the bare levels the strained film's.", "hse06_gap_eV": 2.12, "r2scan_rvv10_gap_without_spin_orbit_coupling_eV": 1.59, "spin_orbit_coupling_included": true, "bare_ionisation_energy_eV": 5.33, "bare_electron_affinity_eV": 3.2}, "fit": "4 cells of ZnP₂(001) on 1 of Sc₂O₃(100), with [010] along [001], in 96.9 Å² and 256 atoms; the film is strained by −2.3% and −2.3% in the plane and +1.7% along its normal", "values": {"valence_offset_eV": 1.83, "conduction_offset_eV": -1.73, "work_of_separation_J_per_m2": 0.93, "shortest_distance_across_A": 1.89, "interface_dipole_eV": 0.94, "alignment": "straddling (type I), with the lower conduction edge in ZnP₂ and the higher valence edge in ZnP₂"}, "standard_errors": {}, "definitions": {"valence_offset_eV": "The film's valence edge less the substrate's.", "conduction_offset_eV": "The film's conduction edge less the substrate's.", "work_of_separation_J_per_m2": "The energy to part the interface into two relaxed slabs, with the film still strained.", "shortest_distance_across_A": "The shortest distance between an atom of the substrate and one of the film.", "interface_dipole_eV": "How far joining raises the film's levels against the substrate's, from where a common vacuum level puts them."}, "search": ["the learned potential PET-MAD, with D3's dispersion, relaxed 96 placings of 2 pairs of endings, and has a work of separation of 1.03 J/m² for this one", "Sc₂O₃ ends, before relaxing and in one cell of its face, in O, Sc₂ at 1.2 Å, Sc₂ at 1.5 Å, O₇ at 2.3 Å (the cut goes through a plane of O₈, and leaves it partly filled, with O)", "ZnP₂ ends, before relaxing and in one cell of its face, in ZnP, P₂ at 1.4 Å, ZnP at 2.7 Å", "ZnP₂ is chiral, and the search may have laid it in either hand"], "other_endings": ["in the same DFT with Sc₂O₃ ending in O₂, Sc₂ at 1.2 Å, Sc₂ at 1.5 Å, O₆ at 2.3 Å (the cut goes through a plane of O₈, and leaves it partly filled, with O₂), which ranks 0.07 J/m² behind: valence offset +2.86 eV, conduction offset −0.70 eV, dipole +0.29 eV and work of separation 0.75 J/m², with a bare ionisation energy of 7.90 eV for Sc₂O₃ and Zn–O nearest across (its joined cell's furthest atom, of O, moved 0.79 Å)"], "bonding": "shortest distance across 1.89 Å (Zn–O, the film's atom first); contacts within 1.17 times their covalent radii and 0.7 Å of both atoms' shortest: Zn–O 2.1 per nm² at 1.89–1.90 Å, P–Sc 3.1 per nm² at 2.78–3.22 Å, Zn–Sc 1.0 per nm² at 3.03 Å", "structure": {"cell_A": [[9.841, 0.0, 0.0], [0.0, 9.841, 0.0], [0.0, 0.0, 53.76]], "symbols": "O Sc Sc Sc Sc O O O O O O O O O O O Sc Sc Sc Sc Sc Sc Sc Sc O O O O O O O O O O O O Sc Sc Sc Sc Sc Sc Sc Sc O O O O O O O O O O O O Sc Sc Sc Sc Sc Sc Sc Sc O O O O O O O O O O O O Sc Sc Sc Sc Sc Sc Sc Sc O O O O O O O O O O O O Sc Sc Sc Sc Sc Sc Sc Sc O O O O O O O O O O O O Sc Sc Sc Sc Sc Sc Sc Sc O O O O O O O O O O O O Sc Sc Sc Sc Sc Sc Sc Sc O O O O O O O O O O O Sc Sc Sc Sc O Zn P P P P Zn Zn P P P P Zn Zn P P P P Zn Zn P P P P Zn Zn P P P P Zn Zn P P P P Zn Zn P P P P Zn Zn P P P P Zn Zn P P P P Zn Zn P P P P Zn Zn P P P P Zn Zn P P P P Zn Zn P P P P Zn Zn P P P P Zn Zn P P P P Zn Zn P P P P Zn", "substrate_atoms": 160, "positions_from_the_learned_potential_A": [[8.39, 6.14, 7.37], [4.57, 7.18, 8.56], [9.37, 7.32, 8.54], [2.41, 0.12, 8.89], [7.64, 4.93, 8.75], [1.34, 8.16, 9.09], [8.88, 3.5, 9.44], [6.15, 6.56, 9.36], [3.66, 1.53, 9.38], [3.5, 5.94, 9.48], [8.45, 8.69, 9.54], [6.58, 0.97, 9.57], [6.22, 3.91, 9.83], [1.18, 1.06, 9.99], [8.75, 6.11, 10.03], [3.91, 8.7, 9.59], [7.35, 7.49, 10.84], [7.42, 2.4, 10.55], [2.57, 2.32, 10.88], [2.43, 7.29, 10.77], [5.1, 0.45, 10.59], [9.69, 4.53, 10.94], [9.76, 9.53, 10.83], [5.03, 5.15, 10.78], [8.8, 1.18, 11.75], [3.89, 3.72, 11.72], [5.93, 8.7, 11.72], [1.1, 6.07, 11.69], [3.43, 1.04, 12.09], [1.53, 8.73, 12.0], [6.45, 6.02, 12.07], [8.31, 3.84, 12.13], [3.75, 6.43, 12.14], [6.11, 1.56, 12.15], [8.65, 8.36, 12.23], [1.2, 3.4, 12.05], [2.49, 4.91, 12.87], [7.33, 0.06, 12.88], [9.48, 2.44, 13.23], [0.35, 7.39, 13.23], [5.26, 7.39, 13.21], [4.62, 2.43, 13.23], [7.37, 4.92, 13.59], [2.47, 9.83, 13.57], [6.09, 3.4, 14.28], [3.75, 8.32, 14.28], [1.17, 1.52, 14.28], [8.67, 6.44, 14.28], [6.44, 8.78, 14.39], [8.32, 1.07, 14.39], [3.4, 3.85, 14.39], [1.52, 5.99, 14.39], [1.07, 8.67, 14.74], [5.99, 6.09, 14.74], [3.85, 1.17, 14.74], [8.78, 3.75, 14.74], [2.46, 2.46, 15.68], [2.46, 7.38, 15.68], [7.38, 7.38, 15.68], [7.38, 2.46, 15.68], [0.0, 5.27, 15.68], [4.92, 9.49, 15.68], [4.92, 4.57, 15.68], [0.0, 0.35, 15.68], [3.85, 6.09, 16.62], [8.78, 8.67, 16.62], [1.07, 3.75, 16.62], [5.99, 1.17, 16.62], [8.32, 5.99, 16.97], [6.44, 3.85, 16.97], [1.52, 1.07, 16.97], [3.4, 8.78, 16.97], [8.67, 1.52, 17.07], [1.17, 6.44, 17.07], [3.75, 3.4, 17.07], [6.09, 8.32, 17.07], [7.38, 0.0, 17.79], [2.46, 4.92, 17.79], [4.57, 7.38, 18.14], [5.27, 2.46, 18.14], [0.35, 2.46, 18.14], [9.49, 7.38, 18.14], [2.46, 0.0, 18.49], [7.38, 4.92, 18.49], [1.17, 8.32, 19.21], [8.67, 3.4, 19.21], [6.09, 6.44, 19.21], [3.75, 1.52, 19.21], [1.52, 3.85, 19.31], [3.4, 5.99, 19.31], [8.32, 8.78, 19.31], [6.44, 1.07, 19.31], [5.99, 3.75, 19.66], [1.07, 1.17, 19.66], [8.78, 6.09, 19.66], [3.85, 8.67, 19.66], [7.38, 7.38, 20.6], [7.38, 2.46, 20.6], [2.46, 2.46, 20.6], [2.46, 7.38, 20.6], [4.92, 0.35, 20.6], [0.0, 4.57, 20.6], [0.0, 9.49, 20.6], [4.92, 5.27, 20.6], [8.78, 1.17, 21.54], [3.85, 3.75, 21.54], [5.99, 8.67, 21.54], [1.07, 6.09, 21.54], [3.4, 1.07, 21.89], [1.52, 8.78, 21.89], [6.44, 5.99, 21.89], [8.32, 3.85, 21.89], [3.75, 6.44, 21.99], [6.09, 1.52, 21.99], [8.67, 8.32, 21.99], [1.17, 3.4, 21.99], [2.47, 4.91, 22.68], [7.36, 0.01, 22.7], [9.49, 2.45, 23.03], [0.36, 7.39, 23.05], [5.22, 7.4, 23.07], [4.58, 2.45, 23.05], [7.37, 4.94, 23.4], [2.5, 9.77, 23.41], [6.1, 3.44, 24.08], [3.74, 8.27, 24.27], [1.2, 1.46, 24.0], [8.66, 6.45, 24.26], [6.38, 8.82, 24.23], [8.31, 1.09, 24.21], [3.4, 3.81, 24.18], [1.53, 5.99, 24.16], [1.06, 8.65, 24.55], [5.98, 6.13, 24.57], [3.92, 1.1, 24.57], [8.76, 3.76, 24.55], [2.51, 2.35, 25.39], [2.4, 7.39, 25.73], [7.28, 7.55, 25.44], [7.39, 2.53, 25.47], [0.14, 5.26, 25.34], [4.78, 9.38, 25.75], [4.88, 4.63, 25.48], [0.02, 0.31, 25.41], [3.64, 5.91, 26.35], [8.67, 8.78, 26.32], [1.11, 3.68, 26.25], [6.0, 1.18, 26.57], [6.44, 3.89, 26.76], [1.49, 1.03, 26.64], [3.32, 8.7, 27.03], [8.62, 1.65, 26.92], [1.02, 6.29, 26.82], [3.78, 3.24, 26.82], [6.18, 8.37, 26.92], [7.45, 9.81, 27.43], [2.31, 4.84, 27.42], [5.34, 2.66, 27.75], [0.55, 2.29, 27.71], [1.78, 3.39, 28.77], [0.8, 1.38, 46.0], [7.36, 2.97, 46.39], [8.68, 1.97, 45.0], [6.35, 9.26, 44.97], [7.87, 0.35, 43.75], [9.53, 3.62, 43.58], [7.02, 1.1, 41.74], [0.43, 2.77, 41.55], [1.3, 4.31, 40.34], [8.7, 1.88, 40.31], [7.8, 3.42, 39.1], [9.46, 0.17, 38.91], [7.08, 2.55, 37.07], [0.48, 0.89, 36.88], [8.78, 1.76, 35.67], [1.38, 4.24, 35.64], [9.67, 3.33, 34.44], [8.01, 0.06, 34.27], [0.77, 2.46, 32.5], [7.29, 0.91, 32.25], [6.33, 9.3, 30.96], [8.91, 1.77, 31.03], [9.77, 0.37, 29.64], [8.28, 3.75, 30.06], [5.72, 1.38, 46.0], [2.43, 2.97, 46.39], [3.76, 1.97, 45.0], [1.43, 9.26, 44.97], [2.95, 0.35, 43.75], [4.61, 3.62, 43.58], [2.09, 1.1, 41.74], [5.35, 2.77, 41.55], [6.22, 4.31, 40.34], [3.78, 1.88, 40.31], [2.88, 3.42, 39.1], [4.54, 0.17, 38.91], [2.15, 2.55, 37.07], [5.4, 0.89, 36.88], [3.86, 1.76, 35.67], [6.3, 4.24, 35.64], [4.74, 3.36, 34.45], [3.09, 0.04, 34.24], [5.66, 2.57, 32.49], [2.36, 0.75, 32.15], [1.57, 9.17, 30.7], [3.97, 1.79, 31.11], [4.93, 0.54, 29.66], [3.09, 3.6, 30.11], [0.8, 6.3, 46.0], [7.36, 7.89, 46.39], [8.68, 6.89, 45.0], [6.35, 4.34, 44.97], [7.87, 5.27, 43.75], [9.53, 8.54, 43.58], [7.02, 6.02, 41.74], [0.43, 7.69, 41.55], [1.3, 9.24, 40.34], [8.7, 6.8, 40.31], [7.8, 8.35, 39.1], [9.46, 5.09, 38.91], [7.08, 7.47, 37.07], [0.48, 5.81, 36.88], [8.78, 6.68, 35.67], [1.38, 9.16, 35.64], [9.68, 8.28, 34.43], [8.0, 5.0, 34.24], [0.71, 7.68, 32.34], [7.18, 5.9, 32.26], [6.3, 4.32, 31.07], [8.86, 6.66, 31.07], [0.14, 5.27, 29.83], [8.24, 8.49, 30.0], [5.72, 6.3, 46.0], [2.43, 7.89, 46.39], [3.76, 6.89, 45.0], [1.43, 4.34, 44.97], [2.95, 5.27, 43.75], [4.61, 8.54, 43.58], [2.09, 6.02, 41.74], [5.35, 7.69, 41.55], [6.22, 9.24, 40.34], [3.78, 6.8, 40.31], [2.88, 8.35, 39.1], [4.54, 5.09, 38.91], [2.15, 7.47, 37.07], [5.4, 5.81, 36.88], [3.86, 6.68, 35.67], [6.3, 9.16, 35.64], [4.76, 8.25, 34.42], [3.1, 5.04, 34.24], [5.48, 7.56, 32.27], [2.42, 6.11, 32.29], [1.41, 4.45, 31.44], [3.89, 6.81, 30.72], [4.83, 5.19, 29.67], [3.32, 8.71, 28.92]], "relaxed_positions_A": [[8.39, 6.14, 7.37], [4.57, 7.18, 8.56], [9.37, 7.32, 8.54], [2.41, 0.12, 8.89], [7.64, 4.93, 8.75], [1.34, 8.16, 9.09], [8.88, 3.5, 9.44], [6.15, 6.56, 9.36], [3.66, 1.53, 9.38], [3.5, 5.94, 9.48], [8.45, 8.69, 9.54], [6.58, 0.97, 9.57], [6.22, 3.91, 9.83], [1.18, 1.06, 9.99], [8.75, 6.11, 10.03], [3.91, 8.7, 9.59], [7.35, 7.49, 10.84], [7.42, 2.4, 10.55], [2.57, 2.32, 10.88], [2.43, 7.29, 10.77], [5.1, 0.45, 10.59], [9.69, 4.53, 10.94], [9.76, 9.53, 10.83], [5.03, 5.15, 10.78], [8.8, 1.18, 11.75], [3.89, 3.72, 11.72], [5.93, 8.7, 11.72], [1.1, 6.07, 11.69], [3.43, 1.04, 12.09], [1.53, 8.73, 12.0], [6.45, 6.02, 12.07], [8.31, 3.84, 12.13], [3.75, 6.43, 12.14], [6.11, 1.56, 12.15], [8.65, 8.36, 12.23], [1.2, 3.4, 12.05], [2.49, 4.91, 12.87], [7.33, 0.06, 12.88], [9.48, 2.44, 13.23], [0.35, 7.39, 13.23], [5.26, 7.39, 13.21], [4.62, 2.43, 13.23], [7.37, 4.92, 13.59], [2.47, 9.83, 13.57], [6.09, 3.4, 14.28], [3.75, 8.32, 14.28], [1.17, 1.52, 14.28], [8.67, 6.44, 14.28], [6.44, 8.78, 14.39], [8.32, 1.07, 14.39], [3.4, 3.85, 14.39], [1.52, 5.99, 14.39], [1.07, 8.67, 14.74], [5.99, 6.09, 14.74], [3.85, 1.17, 14.74], [8.78, 3.75, 14.74], [2.46, 2.46, 15.68], [2.46, 7.38, 15.68], [7.38, 7.38, 15.68], [7.38, 2.46, 15.68], [0.0, 5.27, 15.68], [4.92, 9.49, 15.68], [4.92, 4.57, 15.68], [0.0, 0.35, 15.68], [3.85, 6.09, 16.62], [8.78, 8.67, 16.62], [1.07, 3.75, 16.62], [5.99, 1.17, 16.62], [8.32, 5.99, 16.97], [6.44, 3.85, 16.97], [1.52, 1.07, 16.97], [3.4, 8.78, 16.97], [8.67, 1.52, 17.07], [1.17, 6.44, 17.07], [3.75, 3.4, 17.07], [6.09, 8.32, 17.07], [7.38, 0.0, 17.79], [2.46, 4.92, 17.79], [4.57, 7.38, 18.14], [5.27, 2.46, 18.14], [0.35, 2.46, 18.14], [9.49, 7.38, 18.14], [2.46, 0.0, 18.49], [7.38, 4.92, 18.49], [1.17, 8.32, 19.21], [8.67, 3.4, 19.21], [6.09, 6.44, 19.21], [3.75, 1.52, 19.21], [1.52, 3.85, 19.31], [3.4, 5.99, 19.31], [8.32, 8.78, 19.31], [6.44, 1.07, 19.31], [5.99, 3.75, 19.66], [1.07, 1.17, 19.66], [8.78, 6.09, 19.66], [3.85, 8.67, 19.66], [7.38, 7.38, 20.6], [7.38, 2.46, 20.6], [2.46, 2.46, 20.6], [2.46, 7.38, 20.6], [4.92, 0.35, 20.6], [0.0, 4.57, 20.6], [0.0, 9.49, 20.6], [4.92, 5.27, 20.6], [8.78, 1.17, 21.54], [3.85, 3.75, 21.54], [5.99, 8.67, 21.54], [1.07, 6.09, 21.54], [3.4, 1.07, 21.89], [1.52, 8.78, 21.89], [6.44, 5.99, 21.89], [8.32, 3.85, 21.89], [3.75, 6.44, 21.99], [6.09, 1.52, 21.99], [8.67, 8.32, 21.99], [1.17, 3.4, 21.99], [2.47, 4.91, 22.68], [7.36, 0.01, 22.7], [9.49, 2.46, 23.03], [0.36, 7.4, 23.06], [5.23, 7.4, 23.08], [4.58, 2.45, 23.05], [7.37, 4.94, 23.41], [2.5, 9.78, 23.41], [6.09, 3.43, 24.09], [3.74, 8.28, 24.27], [1.19, 1.46, 24.01], [8.66, 6.46, 24.27], [6.39, 8.81, 24.23], [8.3, 1.1, 24.21], [3.4, 3.82, 24.18], [1.53, 6.0, 24.16], [1.06, 8.65, 24.55], [5.98, 6.13, 24.57], [3.91, 1.11, 24.57], [8.76, 3.77, 24.55], [2.5, 2.36, 25.39], [2.4, 7.4, 25.73], [7.28, 7.55, 25.47], [7.39, 2.53, 25.47], [0.14, 5.27, 25.35], [4.79, 9.4, 25.75], [4.88, 4.63, 25.49], [0.02, 0.31, 25.43], [3.63, 5.9, 26.35], [8.65, 8.8, 26.33], [1.1, 3.69, 26.25], [6.0, 1.18, 26.56], [6.43, 3.88, 26.77], [1.49, 1.04, 26.64], [3.32, 8.71, 27.03], [8.62, 1.66, 26.93], [1.02, 6.31, 26.82], [3.78, 3.25, 26.81], [6.18, 8.38, 26.94], [7.44, 9.82, 27.45], [2.31, 4.85, 27.42], [5.33, 2.66, 27.75], [0.54, 2.3, 27.71], [1.81, 3.38, 28.76], [0.78, 1.36, 46.04], [7.34, 2.95, 46.43], [8.67, 1.95, 45.04], [6.33, 9.24, 45.01], [7.85, 0.33, 43.79], [9.52, 3.6, 43.62], [7.0, 1.08, 41.78], [0.42, 2.75, 41.59], [1.29, 4.3, 40.38], [8.68, 1.86, 40.35], [7.78, 3.4, 39.14], [9.44, 0.15, 38.95], [7.06, 2.53, 37.11], [0.46, 0.87, 36.92], [8.77, 1.74, 35.71], [1.36, 4.22, 35.68], [9.66, 3.3, 34.47], [8.0, 0.04, 34.3], [0.77, 2.47, 32.51], [7.3, 0.9, 32.26], [6.34, 9.29, 30.99], [8.91, 1.76, 31.04], [9.8, 0.39, 29.63], [8.28, 3.74, 30.07], [5.7, 1.36, 46.04], [2.42, 2.95, 46.43], [3.75, 1.95, 45.04], [1.41, 9.24, 45.01], [2.93, 0.33, 43.79], [4.6, 3.6, 43.62], [2.08, 1.08, 41.78], [5.34, 2.75, 41.59], [6.21, 4.3, 40.38], [3.76, 1.86, 40.35], [2.86, 3.4, 39.14], [4.52, 0.15, 38.95], [2.14, 2.53, 37.11], [5.38, 0.87, 36.92], [3.85, 1.74, 35.71], [6.28, 4.22, 35.68], [4.74, 3.32, 34.48], [3.07, 0.03, 34.27], [5.66, 2.58, 32.5], [2.37, 0.75, 32.15], [1.58, 9.17, 30.72], [3.99, 1.78, 31.1], [4.96, 0.52, 29.67], [3.14, 3.62, 30.08], [0.78, 6.28, 46.04], [7.34, 7.87, 46.43], [8.67, 6.87, 45.04], [6.33, 4.32, 45.01], [7.85, 5.25, 43.79], [9.52, 8.52, 43.62], [7.0, 6.0, 41.78], [0.42, 7.67, 41.59], [1.29, 9.22, 40.38], [8.68, 6.78, 40.35], [7.78, 8.33, 39.14], [9.44, 5.07, 38.95], [7.06, 7.45, 37.11], [0.46, 5.79, 36.92], [8.77, 6.66, 35.71], [1.36, 9.14, 35.68], [9.67, 8.25, 34.46], [7.99, 4.98, 34.27], [0.75, 7.65, 32.39], [7.21, 5.88, 32.27], [6.29, 4.33, 31.07], [8.9, 6.65, 31.1], [0.15, 5.28, 29.83], [8.28, 8.51, 30.05], [5.7, 6.28, 46.04], [2.42, 7.87, 46.43], [3.75, 6.87, 45.04], [1.41, 4.32, 45.01], [2.93, 5.25, 43.79], [4.6, 8.52, 43.62], [2.08, 6.0, 41.78], [5.34, 7.67, 41.59], [6.21, 9.22, 40.38], [3.76, 6.78, 40.35], [2.86, 8.33, 39.14], [4.52, 5.07, 38.95], [2.14, 7.45, 37.11], [5.38, 5.79, 36.92], [3.85, 6.66, 35.71], [6.28, 9.14, 35.68], [4.75, 8.22, 34.45], [3.09, 5.0, 34.27], [5.5, 7.54, 32.31], [2.46, 6.07, 32.3], [1.44, 4.43, 31.42], [3.89, 6.81, 30.72], [4.88, 5.23, 29.63], [3.35, 8.67, 28.92]], "largest_force_eV_per_A": 0.054}, "notes_on_the_results": {"warnings": ["Sc₂O₃'s bare levels, and so the dipole, are those of its partly filled plane, and may be far from a real surface's. So may the line-up, where the crystals hardly bond."]}, "run_times": ["structure search with the learned potential PET-MAD and D3 (256 atoms): 948 s on 16 vCPUs (AMD EPYC).", "r²SCAN+rVV10 potentials and edges of a bulk crystal in our DFT code, 2 runs (24 to 40 atoms): 7 to 10 s each on 16 vCPUs (AMD EPYC, Intel Xeon).", "HSE06 band edges of a bulk crystal in our DFT code, 2 runs (24 to 40 atoms): 18 to 41 s each on 60 vCPUs (AMD EPYC).", "r²SCAN+rVV10 relaxation of a slab in our DFT code, 5 runs (96 to 256 atoms): 72 to 1,517 s each on 16 vCPUs (AMD EPYC, Intel Xeon).", "r²SCAN+rVV10 single point of a slab in our DFT code, 5 runs (96 to 256 atoms): 45 to 306 s each on 16 vCPUs (AMD EPYC, Intel Xeon)."]}